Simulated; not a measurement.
{"formula": "Y7Ru6Sn23", "space_group": "P-3m1", "property": "Bader charges", "method": {"name": "r²SCAN, with Bader's analysis of the density", "program": "our DFT code", "known_error": "In our tests on over 100 crystals, our DFT code's and VASP's mean charges of an element differed by 0.01 e in the median, and by about 0.3 e at most, in perchlorates, where our DFT code's match a calculation with all the electrons."}, "notes": ["Sites are numbered by element in the order of the structure's list, and are given only where an element's atoms differ by 0.05 e or more.", "A Bader charge is not an oxidation state: in a salt it's usually smaller, and in an alloy it also counts how the atoms share the space.", "Our own script averages the atoms' charges, and gives any maximum of the density on a bond between two like atoms of a non-metal or metalloid to those atoms.", "Electrons between the atoms, as in an electride, count as an atom's unless the density has a maximum there.", "The values leave out spin–orbit coupling."], "values": {"mean_charges_e": {"Y": 1.61, "Ru": -1.06, "Sn": -0.21}, "charges_of_unlike_sites_e": {"Y1": 1.73, "Y2": 1.59, "Sn1": -0.22, "Sn2": -0.92, "Sn3": 0.1, "Sn4": 0.05, "Sn5": -0.03, "Sn6": -0.52}, "mean_basin_volumes_Å3": {"Y": 16.2, "Ru": 21.4, "Sn": 25.9}}, "structure": {"cell": {"a": 9.834, "c": 9.993}, "sites": [["Y", "1a", 0, 0, 0], ["Y", "6i", 0.484, 0.516, 0.302], ["Ru", "6i", 0.1693, 0.8307, 0.7979], ["Sn", "1b", 0, 0, 0.5], ["Sn", "2d", "1/3", "2/3", 0.1253], ["Sn", "2d", "1/3", "2/3", 0.8234], ["Sn", "6g", 0.348, 0, 0], ["Sn", "6i", 0.1166, 0.8834, 0.2778], ["Sn", "6i", 0.2227, 0.7773, 0.5386]], "relaxed_in": "r²SCAN", "starting_structure": "a guess, made by putting other elements into another crystal's structure, and relaxing or resizing it with learned potentials"}, "ground_state": {"method": "r²SCAN", "program": "our DFT code", "energy_above_hull_meV_per_atom": 0, "magnetic_order": "none"}, "run_times": {"this_property": ["Our DFT code, r²SCAN single point with Bader charges (36 atoms, 5×5×5 k-mesh): 80 s on 16 vCPUs (Intel Xeon)."]}}